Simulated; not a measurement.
{"formula": "CsCe2(PO4)3", "space_group": "R-3c", "property": "Bader charges", "method": {"name": "r²SCAN, with Bader's analysis of the density", "program": "our DFT code", "known_error": "In our tests on over 100 crystals, our DFT code's and VASP's mean charges of an element differed by 0.01 e in the median, and by about 0.3 e at most, in perchlorates, where our DFT code's match a calculation with all the electrons."}, "notes": ["A Bader charge is not an oxidation state: in a salt it's usually smaller, and in an alloy it also counts how the atoms share the space.", "Our own script averages the atoms' charges, and gives any maximum of the density on a bond between two like atoms of a non-metal or metalloid to those atoms.", "The remaining notes are on the crystal's structure and ground state.", "The gap in r²SCAN is typically 20 to 30% too narrow, by our tests."], "values": {"mean_charges_e": {"Cs": 0.92, "Ce": 2.57, "P": 3.89, "O": -1.48}, "mean_basin_volumes_Å3": {"Cs": 37.0, "Ce": 16.2, "P": 2.9, "O": 18.0}}, "structure": {"cell": {"a": 9.026, "c": 26.223}, "sites": [["Cs", "6b", 0, 0, 0], ["Ce", "12c", 0, 0, 0.1538], ["P", "18e", 0.2881, 0, 0.25], ["O", "36f", 0.0223, 0.2054, 0.8995], ["O", "36f", 0.059, 0.2219, 0.2047]], "relaxed_in": "r²SCAN", "starting_structure": "a guess, made by putting other elements into another crystal's structure, and relaxing or resizing it with learned potentials"}, "ground_state": {"method": "r²SCAN", "program": "our DFT code", "energy_above_hull_meV_per_atom": 0, "magnetic_order": "none"}, "notes_on_the_results": {"notes": ["The basins leave out 5% of the cell, where the density is under 0.001 electrons per bohr³."]}, "run_times": {"this_property": ["Our DFT code, r²SCAN single point with Bader charges (36 atoms, 4×4×4 k-mesh): 34 s on 16 vCPUs (Intel Xeon)."]}}